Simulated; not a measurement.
{"formula": "YAgIn3", "space_group": "I4mm", "property": "orbital make-up of the electronic states", "method": {"name": "r²SCAN, with Löwdin's projections of the states", "program": "our DFT code", "known_error": "In our tests on 61 crystals, our DFT code and VASP agreed within 0.05 eV on a centre and 1 point on a share nine times in ten, but another choice of orbitals often changes a share by 10 to 60% of itself, and typically moves a centre by 0.1 eV, or by 0.3 for an early metal's d and 0.7 for a metal's p."}, "notes": ["Our DFT code projects the states on free atoms' orbitals, made orthogonal by Löwdin's method, and our own script averages over energy, so counts and shares are approximate.", "A shell's centre is the mean energy of the middle 80% of its filled states, over all its element's atoms, and its marks are the means around their 10% and 90% points. Its count includes its share of the bonds, so a formally empty shell has one too.", "Energies are from the Fermi level, and states are counted down to −12 eV, or −17 for Y 4d, In 5s and In 5p. A shell may have gaps between its marks, so its centre is a mean and needn't be a level. Weight in a distant band can pull a mark far out, and the centre too.", "Densities of states are of both spins, and are converged to about 5%, except beside narrow peaks and in dips. Those at the Fermi level are averaged over about 0.1 eV, so beside a steep edge they take in its tail.", "The rest of the states lies in shells that aren't named, such as most elements' outer s, or in no orbital, as between the atoms. Most metals' empty p shells aren't projected on, so their neighbours' counts and shares take in part of that weight.", "The d shell of Y is wide enough to take in part of the neighbours' states, so its weight in the filled states and at the Fermi level can be too high.", "These states are calculated without spin–orbit coupling, which would split In 5p."], "structure": {"cell": {"a": 4.426, "c": 12.4}, "sites": [["Y", "2a", 0, 0, 0], ["Ag", "2a", 0, 0, 0.3952], ["In", "2a", 0, 0, 0.6046], ["In", "4b", 0, 0.5, 0.2612]], "relaxed_in": "r²SCAN", "starting_structure": "a guess, made by putting other elements into a known structure and scaling its cell"}, "values": {"filled_shells": {"Y 4d": {"electrons_per_atom": 2.0, "centre_eV": -2.06, "lower_mark_eV": -6.0, "upper_mark_eV": -0.4}, "Ag 4d": {"electrons_per_atom": 9.7, "centre_eV": -5.75, "lower_mark_eV": -6.4, "upper_mark_eV": -4.9}, "In 5s": {"electrons_per_atom": 1.1, "centre_eV": -6.16, "lower_mark_eV": -9.3, "upper_mark_eV": -2.2}, "In 5p": {"electrons_per_atom": 2.3, "centre_eV": -3.36, "lower_mark_eV": -7.6, "upper_mark_eV": -0.9}}, "states_at_the_fermi_level_per_eV_per_atom": 0.2, "mean_states_per_eV_per_atom_in_ranges_from_the_fermi_level": {"−1.5 to 0 eV": 0.39, "−0.3 to 0 eV": 0.22, "0 to 0.3 eV": 0.23, "0 to 1.5 eV": 0.56}, "shares_at_the_fermi_level_percent": {"Y 4d": 48, "In 5p": 38, "In 5s": 5, "Ag 4d": 3, "the rest": 6}, "states_at_the_fermi_level_per_eV_per_atom_of_its_element": {"Y 4d": 0.49, "Ag 4d": 0.027, "In 5s": 0.018, "In 5p": 0.13}}, "ground_state": {"method": "r²SCAN", "program": "our DFT code", "energy_above_hull_meV_per_atom": 116, "magnetic_order": "none"}, "notes_on_the_results": {"notes": ["Within 1.5 eV of the Fermi level the density of states, per eV and atom and averaged over about 0.1 eV, is highest (1.01) at +1.40 eV. Within 1.5 eV of the Fermi level it is lowest (0.20) at +0.05 eV."]}, "run_times": {"this_property": ["Our DFT code, r²SCAN single point with density of states (5 atoms, 9×9×9 k-mesh, 16×16×16 k-mesh for the density of states): 21 s on 16 vCPUs (AMD EPYC)."]}}